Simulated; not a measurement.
{"material": "I-42d SiO₂(110) on Aea2 Si₂CN₄(100)", "family": "junctions of semiconductors and insulators", "design": {"substrate": "Si2CN4", "film": "SiO2 I-42d", "fit": 1}, "method": "One abrupt interface between two stoichiometric slabs in vacuum, at 0 K, with the film strained to the substrate. Indices are on the axes of each space group's standard setting. Each crystal was relaxed beforehand in r²SCAN+rVV10 in VASP. The learned potential PET-MAD ranked its faces and endings, and with D3 chose the arrangement, and but for magnetic metals and some other magnets set the film's thinning and inner displacements and each slab's far face, which DFT holds as they are. r²SCAN+rVV10 in our DFT code (PAW, 480 eV, dipole correction) relaxed up to 6 Å on each side of the interface, and the same atoms of each slab alone, for up to three pairs of endings. The values are those of the pair with the highest work of separation less the cost of its two cuts, which is the potential's less what the bare slabs gain in DFT. Band edges are those of the unstrained bulk crystals in HSE06, plus any spin–orbit shift from r²SCAN in VASP, lined up by the atoms' potentials in each slab's middle, and followed to the interface along any field there.", "check_against_measurements": {"summary": "The valence offsets were compared with published measurements on 103 pairs, whatever face was measured, and the conduction offsets on 40, many of them derived from measured gaps. They were 0.91 and 0.93 eV off (root mean square). Half of the valence offsets were within 0.38 eV, but 19 missed by over 1 eV, and the worst by 3.9 eV. Sorted afterwards, those with a face that is said to be made neutral by a partly filled plane, or with a warning of a field, did no better than predicting no change, and those with a gap of over 6 eV were about 1.2 eV off. The work and the dipole are unchecked. About a fifth of the library was added after this comparison: most of its magnets, ordered alloys and semimetals, every crystal of over 24 atoms, and those with Pr, Nd or a noble gas.", "properties": {"valence offset": {"bar": "missed, with a mean error in a change of 0.92 eV, against a bar of 0.35 and 1.76 for predicting no change", "least_change_taken_as_resolved": "0.95 eV"}, "conduction offset": {"bar": "missed, with a mean error in a change of 0.70 eV, against a bar of 0.35 and 1.42 for predicting no change", "least_change_taken_as_resolved": "0.95 eV"}}}, "known_limit": "Our DFT code often warns that a k-mesh, which is shifted off Γ, lacks the crystal's symmetry. For 107 bulk crystals with that warning, the HSE06 gaps were within 0.1 eV of VASP's. Its effect on the slabs is untested.", "warnings": ["Nothing tests how far the two crystals would react in time, or whether this interface could be grown. Other faces, endings or oxygen contents can give very different values."], "caution": "Some of these results are doubtful; see the notes after them.", "substrate": {"formula": "Si2CN4", "space_group": "Aea2", "lattice_lengths_A": [5.447, 13.937, 4.835], "face": "(100)", "cells_in_the_ending": 1, "outer_planes_before_relaxing": "SiN, CN₂ at 0.7 Å, SiN at 1.3 Å, SiN at 2.8 Å", "on_the_relaxed_bare_face": "each element's outermost atom lies at a depth of 0.0 Å for N, 0.4 Å for C and 0.5 Å for Si", "hse06_gap_eV": 5.77, "r2scan_rvv10_gap_without_spin_orbit_coupling_eV": 4.9, "spin_orbit_coupling_included": false, "bare_ionisation_energy_eV": 7.69, "bare_electron_affinity_eV": 1.92}, "film": {"formula": "SiO2", "space_group": "I-42d", "lattice_lengths_A": [4.886, 4.886, 7.298], "face": "(110)", "cells_in_the_ending": 1, "outer_planes_before_relaxing": "O, Si at 0.5 Å, O at 1.0 Å, O at 1.7 Å", "on_the_relaxed_bare_face": "each element's outermost atom lies at a depth of 0.0 Å for O and 1.2 Å for Si", "note": "The lattice lengths are the unstrained crystal's, and the bare levels the strained film's.", "hse06_gap_eV": 7.83, "r2scan_rvv10_gap_without_spin_orbit_coupling_eV": 6.53, "spin_orbit_coupling_included": false, "bare_ionisation_energy_eV": 9.68, "bare_electron_affinity_eV": 1.85}, "fit": "4 cells of SiO₂(110) on 3 of Si₂CN₄(100), with [1-11] along [01-3], in 101.1 Å² and 279 atoms; the film is strained by +0.9% and −0.6% in the plane and −0.2% along its normal", "values": {"valence_offset_eV": -1.73, "conduction_offset_eV": 0.33, "work_of_separation_J_per_m2": 1.01, "shortest_distance_across_A": 1.62, "interface_dipole_eV": 0.26, "alignment": "straddling (type I), with the lower conduction edge in Si₂CN₄ and the higher valence edge in Si₂CN₄"}, "standard_errors": {}, "definitions": {"valence_offset_eV": "The film's valence edge less the substrate's.", "conduction_offset_eV": "The film's conduction edge less the substrate's.", "work_of_separation_J_per_m2": "The energy to part the interface into two relaxed slabs, with the film still strained.", "shortest_distance_across_A": "The shortest distance between an atom of the substrate and one of the film.", "interface_dipole_eV": "How far joining raises the film's levels against the substrate's, from where a common vacuum level puts them."}, "search": ["the learned potential PET-MAD, with D3's dispersion, relaxed 32 placings, and has a work of separation of 1.49 J/m² for this one", "Si₂CN₄ ends, before relaxing and in one cell of its face, in SiN, CN₂ at 0.7 Å, SiN at 1.3 Å, SiN at 2.8 Å", "SiO₂ ends, before relaxing and in one cell of its face, in O, Si at 0.5 Å, O at 1.0 Å, O at 1.7 Å"], "other_endings": [], "bonding": "shortest distance across 1.62 Å (O–Si, the film's atom first); contacts within 1.17 times their covalent radii and 0.7 Å of both atoms' shortest: O–Si 3.0 per nm² at 1.62–1.83 Å, Si–N 3.0 per nm² at 1.73–1.81 Å", "structure": {"cell_A": [[7.253, 6.968, 0.0], [-7.253, 6.968, 0.0], [0.0, 0.0, 50.4]], "symbols": "N Si N C N Si N N Si N C N Si N N Si N C N Si N N Si N C N Si N N Si N C N Si N N Si N C N Si N N Si N C N Si N N Si N C N Si N N Si N C N Si N N Si N C N Si N N Si N C N Si N N Si N C N Si N N Si N C N Si N N Si N C N Si N N Si N C N Si N N Si N C N Si N N Si N C N Si N N Si N C N Si N N Si N C N Si N N Si N C N Si N N Si N C N Si N O Si O O Si O O Si O O Si O O Si O O Si O O Si O O Si O O Si O O Si O O Si O O Si O O Si O O Si O O Si O O Si O O Si O O Si O O Si O O Si O O Si O O Si O O Si O O Si O O Si O O Si O O Si O O Si O O Si O O Si O O Si O O Si O O Si O O Si O O Si O O Si O O Si O O Si O O Si O O Si O O Si O O Si O O Si O O Si O", "substrate_atoms": 147, "positions_from_the_learned_potential_A": [[1.68, 9.65, 6.68], [0.19, 9.3, 7.17], [-0.53, 7.8, 7.1], [-0.29, 6.6, 7.13], [-4.99, 5.42, 7.16], [2.4, 10.76, 7.69], [-0.75, 10.46, 7.97], [1.68, 10.71, 9.31], [0.0, 11.07, 9.43], [-0.27, 12.73, 9.61], [2.2, 6.93, 9.91], [2.19, 8.1, 10.2], [2.42, 9.76, 10.54], [-0.75, 10.16, 10.7], [1.68, 10.14, 12.05], [0.01, 9.78, 12.2], [-0.27, 8.16, 12.59], [-0.24, 6.97, 12.73], [-5.11, 5.77, 12.87], [2.42, 11.12, 13.25], [-0.74, 10.77, 13.41], [1.68, 10.77, 14.77], [0.01, 11.12, 14.92], [-0.27, 12.74, 15.31], [2.18, 6.97, 15.45], [2.14, 8.16, 15.59], [2.42, 9.78, 15.98], [-0.74, 10.14, 16.13], [1.68, 10.14, 17.49], [0.01, 9.78, 17.65], [-0.27, 8.16, 18.03], [-0.24, 6.97, 18.17], [-5.11, 5.77, 18.31], [2.42, 11.12, 18.7], [-0.74, 10.77, 18.85], [1.67, 10.77, 20.2], [0.0, 11.1, 20.37], [-0.29, 12.72, 20.79], [2.15, 7.01, 20.91], [2.0, 8.19, 21.1], [2.43, 9.81, 21.44], [-0.77, 10.14, 21.58], [1.62, 10.3, 22.88], [-0.02, 10.0, 23.12], [-0.32, 8.34, 23.64], [-0.33, 7.14, 23.56], [-4.63, 5.82, 23.81], [2.5, 11.09, 24.12], [-0.68, 11.16, 24.23], [-3.15, 9.65, 6.68], [-4.64, 9.3, 7.17], [-5.37, 7.8, 7.1], [-5.12, 6.6, 7.13], [4.68, 5.42, 7.16], [-2.44, 10.76, 7.69], [1.66, 3.5, 7.97], [-3.16, 10.71, 9.31], [2.42, 4.1, 9.43], [2.15, 5.76, 9.61], [-2.63, 6.93, 9.91], [-2.65, 8.1, 10.2], [-2.41, 9.76, 10.54], [1.67, 3.19, 10.7], [-3.15, 10.14, 12.05], [2.42, 2.82, 12.2], [-5.11, 8.16, 12.59], [-5.08, 6.97, 12.73], [4.56, 5.77, 12.87], [-2.41, 11.12, 13.25], [1.68, 3.8, 13.41], [-3.15, 10.77, 14.77], [2.42, 4.15, 14.92], [2.14, 5.77, 15.31], [-2.66, 6.97, 15.45], [-2.69, 8.16, 15.59], [-2.41, 9.78, 15.98], [1.68, 3.17, 16.13], [-3.15, 10.14, 17.49], [2.42, 2.82, 17.65], [-5.11, 8.16, 18.03], [-5.08, 6.97, 18.17], [4.56, 5.77, 18.31], [-2.41, 11.12, 18.7], [1.68, 3.8, 18.85], [-3.17, 10.75, 20.19], [2.43, 4.2, 20.37], [2.19, 5.82, 20.75], [-2.66, 6.94, 20.95], [-2.69, 8.14, 21.14], [-2.44, 9.78, 21.42], [1.64, 3.32, 21.65], [-3.18, 10.3, 22.87], [2.43, 2.9, 23.16], [-5.02, 8.21, 23.51], [-4.82, 7.02, 23.66], [4.27, 5.74, 24.27], [-2.42, 11.11, 24.2], [1.54, 3.99, 24.3], [-0.73, 2.68, 6.68], [-2.22, 2.33, 7.17], [4.3, 7.8, 7.1], [4.55, 6.6, 7.13], [-0.15, 5.42, 7.16], [-0.02, 3.79, 7.69], [-3.17, 3.5, 7.97], [-0.74, 3.74, 9.31], [-2.42, 4.1, 9.43], [-2.69, 5.76, 9.61], [7.04, 6.93, 9.91], [-0.23, 1.13, 10.2], [0.0, 2.79, 10.54], [-3.16, 3.19, 10.7], [-0.74, 3.17, 12.05], [-2.41, 2.82, 12.2], [4.56, 8.16, 12.59], [4.59, 6.97, 12.73], [-0.27, 5.77, 12.87], [0.01, 4.15, 13.25], [-3.15, 3.8, 13.41], [-0.74, 3.8, 14.77], [-2.41, 4.15, 14.92], [-2.69, 5.77, 15.31], [7.01, 6.97, 15.45], [-0.27, 1.2, 15.59], [0.01, 2.82, 15.98], [-3.15, 3.17, 16.13], [-0.74, 3.17, 17.49], [-2.41, 2.82, 17.65], [4.56, 8.16, 18.03], [4.59, 6.97, 18.17], [-0.27, 5.77, 18.31], [0.01, 4.15, 18.7], [-3.15, 3.8, 18.85], [-0.76, 3.78, 20.19], [-2.45, 4.09, 20.43], [-2.67, 5.75, 20.78], [7.1, 6.95, 20.84], [-0.09, 1.18, 20.9], [0.02, 2.78, 21.34], [-3.15, 3.09, 21.63], [-0.79, 3.12, 22.83], [-2.35, 2.38, 23.24], [4.47, 7.67, 22.81], [4.41, 6.7, 23.54], [-0.43, 5.91, 23.46], [0.06, 4.34, 23.56], [-3.35, 3.25, 24.37], [1.69, 10.4, 43.72], [1.12, 9.33, 42.82], [1.69, 7.86, 42.53], [-0.14, 9.51, 41.84], [-1.04, 10.76, 41.31], [3.5, 8.49, 40.78], [1.68, 6.75, 40.09], [0.8, 12.48, 39.56], [1.71, 11.24, 39.08], [3.53, 9.5, 38.32], [2.62, 10.75, 37.83], [-0.1, 8.51, 37.34], [1.71, 10.25, 36.6], [0.81, 9.01, 36.11], [1.72, 7.76, 35.62], [-0.1, 9.5, 34.87], [-1.0, 10.75, 34.39], [3.53, 8.51, 33.9], [1.71, 6.77, 33.15], [0.81, 12.49, 32.66], [1.72, 11.25, 32.18], [3.53, 9.5, 31.43], [2.62, 10.75, 30.94], [0.09, 8.33, 30.44], [1.77, 10.16, 29.69], [0.95, 8.87, 29.18], [1.86, 7.75, 28.44], [-0.13, 9.36, 28.09], [-1.35, 10.38, 27.98], [3.32, 8.09, 26.25], [1.7, 6.08, 26.28], [0.23, 11.72, 25.71], [1.6, 10.88, 25.48], [5.32, 6.92, 43.72], [4.75, 5.85, 42.82], [-1.93, 11.35, 42.53], [3.49, 6.03, 41.84], [2.59, 7.27, 41.31], [-0.13, 11.97, 40.78], [-1.94, 10.23, 40.09], [4.42, 8.99, 39.56], [5.34, 7.76, 39.08], [-0.1, 12.99, 38.32], [6.25, 7.26, 37.83], [3.53, 5.02, 37.34], [5.34, 6.77, 36.6], [4.44, 5.52, 36.11], [-1.91, 11.25, 35.62], [3.53, 6.02, 34.87], [2.62, 7.26, 34.39], [-0.1, 11.99, 33.9], [-1.92, 10.25, 33.15], [4.44, 9.01, 32.66], [5.34, 7.76, 32.18], [-0.1, 12.99, 31.43], [6.25, 7.26, 30.94], [3.42, 5.08, 30.39], [5.28, 6.9, 29.72], [4.47, 5.59, 29.28], [-1.66, 11.38, 29.2], [3.74, 5.98, 27.88], [2.66, 7.01, 27.23], [-0.93, 11.36, 26.77], [-2.7, 9.5, 27.8], [4.35, 9.19, 25.68], [-1.64, 1.69, 24.82], [-1.94, 6.92, 43.72], [-2.5, 5.85, 42.82], [-1.93, 4.38, 42.53], [-3.77, 6.03, 41.84], [-4.67, 7.27, 41.31], [-0.13, 5.01, 40.78], [-1.94, 3.26, 40.09], [-2.83, 8.99, 39.56], [-1.91, 7.76, 39.08], [-0.1, 6.02, 38.32], [-1.0, 7.26, 37.83], [-3.73, 5.02, 37.34], [-1.92, 6.77, 36.6], [-2.82, 5.52, 36.11], [-1.91, 4.28, 35.62], [-3.73, 6.02, 34.87], [-4.63, 7.26, 34.39], [-0.1, 5.02, 33.9], [-1.92, 3.28, 33.15], [-2.82, 9.01, 32.66], [-1.91, 7.76, 32.18], [-0.1, 6.02, 31.43], [-1.0, 7.26, 30.94], [-3.69, 4.96, 30.32], [-2.1, 6.97, 29.76], [-2.91, 5.72, 29.12], [-1.64, 4.92, 28.49], [-4.0, 6.02, 27.93], [-5.21, 6.92, 27.27], [-0.26, 4.37, 26.2], [-2.54, 3.1, 26.98], [-3.8, 9.54, 26.63], [-3.01, 10.07, 25.32], [1.69, 3.43, 43.72], [1.12, 2.36, 42.82], [-5.56, 7.86, 42.53], [-0.14, 2.55, 41.84], [-1.04, 3.79, 41.31], [-3.75, 8.49, 40.78], [-5.57, 6.75, 40.09], [0.8, 5.51, 39.56], [1.71, 4.27, 39.08], [-3.73, 9.5, 38.32], [2.62, 3.78, 37.83], [-0.1, 1.54, 37.34], [1.71, 3.28, 36.6], [0.81, 2.04, 36.11], [-5.54, 7.76, 35.62], [-0.1, 2.53, 34.87], [-1.0, 3.78, 34.39], [-3.73, 8.51, 33.9], [-5.54, 6.77, 33.15], [0.81, 5.52, 32.66], [1.72, 4.28, 32.18], [-3.73, 9.5, 31.43], [2.62, 3.78, 30.94], [-0.06, 1.54, 30.54], [1.76, 3.17, 29.71], [0.73, 2.03, 29.22], [-5.89, 7.67, 28.53], [-0.27, 2.67, 28.15], [-1.17, 3.79, 27.46], [-4.47, 8.08, 26.39], [-6.35, 6.15, 26.35], [1.36, 4.54, 25.96], [2.24, 3.61, 26.93]], "relaxed_positions_A": [[1.68, 9.65, 6.68], [0.19, 9.3, 7.17], [-0.53, 7.8, 7.1], [-0.29, 6.6, 7.13], [-4.99, 5.42, 7.16], [2.4, 10.76, 7.69], [-0.75, 10.46, 7.97], [1.68, 10.71, 9.31], [0.0, 11.07, 9.43], [-0.27, 12.73, 9.61], [2.2, 6.93, 9.91], [2.19, 8.1, 10.2], [2.42, 9.76, 10.54], [-0.75, 10.16, 10.7], [1.68, 10.14, 12.05], [0.01, 9.78, 12.2], [-0.27, 8.16, 12.59], [-0.24, 6.97, 12.73], [-5.11, 5.77, 12.87], [2.42, 11.12, 13.25], [-0.74, 10.77, 13.41], [1.68, 10.77, 14.77], [0.01, 11.12, 14.92], [-0.27, 12.74, 15.31], [2.18, 6.97, 15.45], [2.14, 8.16, 15.59], [2.42, 9.78, 15.98], [-0.74, 10.14, 16.13], [1.68, 10.14, 17.49], [0.01, 9.78, 17.65], [-0.27, 8.16, 18.03], [-0.24, 6.97, 18.17], [-5.11, 5.77, 18.31], [2.42, 11.12, 18.7], [-0.74, 10.77, 18.85], [1.69, 10.79, 20.21], [0.02, 11.12, 20.37], [-0.27, 12.76, 20.74], [2.15, 7.09, 20.88], [2.01, 8.24, 21.16], [2.46, 9.86, 21.46], [-0.76, 10.18, 21.59], [1.63, 10.36, 22.89], [0.0, 10.01, 23.13], [-0.25, 8.34, 23.59], [-0.11, 7.17, 23.37], [-4.58, 5.82, 23.83], [2.53, 11.08, 24.14], [-0.66, 11.15, 24.28], [-3.15, 9.65, 6.68], [-4.64, 9.3, 7.17], [-5.37, 7.8, 7.1], [-5.12, 6.6, 7.13], [4.68, 5.42, 7.16], [-2.44, 10.76, 7.69], [1.66, 3.5, 7.97], [-3.16, 10.71, 9.31], [2.42, 4.1, 9.43], [2.15, 5.76, 9.61], [-2.63, 6.93, 9.91], [-2.65, 8.1, 10.2], [-2.41, 9.76, 10.54], [1.67, 3.19, 10.7], [-3.15, 10.14, 12.05], [2.42, 2.82, 12.2], [-5.11, 8.16, 12.59], [-5.08, 6.97, 12.73], [4.56, 5.77, 12.87], [-2.41, 11.12, 13.25], [1.68, 3.8, 13.41], [-3.15, 10.77, 14.77], [2.42, 4.15, 14.92], [2.14, 5.77, 15.31], [-2.66, 6.97, 15.45], [-2.69, 8.16, 15.59], [-2.41, 9.78, 15.98], [1.68, 3.17, 16.13], [-3.15, 10.14, 17.49], [2.42, 2.82, 17.65], [-5.11, 8.16, 18.03], [-5.08, 6.97, 18.17], [4.56, 5.77, 18.31], [-2.41, 11.12, 18.7], [1.68, 3.8, 18.85], [-3.19, 10.77, 20.21], [2.42, 4.28, 20.35], [2.21, 5.92, 20.59], [-2.64, 6.97, 20.89], [-2.69, 8.17, 21.07], [-2.42, 9.79, 21.42], [1.55, 3.53, 21.78], [-3.13, 10.22, 22.92], [2.48, 2.86, 23.24], [-5.01, 8.17, 23.4], [-4.79, 6.99, 23.62], [4.3, 5.78, 24.07], [-2.4, 11.16, 24.19], [1.59, 3.92, 24.33], [-0.73, 2.68, 6.68], [-2.22, 2.33, 7.17], [4.3, 7.8, 7.1], [4.55, 6.6, 7.13], [-0.15, 5.42, 7.16], [-0.02, 3.79, 7.69], [-3.17, 3.5, 7.97], [-0.74, 3.74, 9.31], [-2.42, 4.1, 9.43], [-2.69, 5.76, 9.61], [7.04, 6.93, 9.91], [-0.23, 1.13, 10.2], [0.0, 2.79, 10.54], [-3.16, 3.19, 10.7], [-0.74, 3.17, 12.05], [-2.41, 2.82, 12.2], [4.56, 8.16, 12.59], [4.59, 6.97, 12.73], [-0.27, 5.77, 12.87], [0.01, 4.15, 13.25], [-3.15, 3.8, 13.41], [-0.74, 3.8, 14.77], [-2.41, 4.15, 14.92], [-2.69, 5.77, 15.31], [7.01, 6.97, 15.45], [-0.27, 1.2, 15.59], [0.01, 2.82, 15.98], [-3.15, 3.17, 16.13], [-0.74, 3.17, 17.49], [-2.41, 2.82, 17.65], [4.56, 8.16, 18.03], [4.59, 6.97, 18.17], [-0.27, 5.77, 18.31], [0.01, 4.15, 18.7], [-3.15, 3.8, 18.85], [-0.75, 3.77, 20.17], [-2.44, 4.11, 20.42], [-2.63, 5.78, 20.72], [7.21, 6.96, 20.79], [0.19, 1.18, 20.82], [-0.01, 2.75, 21.31], [-3.13, 3.17, 21.65], [-0.72, 3.15, 22.8], [-2.25, 2.43, 23.27], [4.65, 7.75, 22.68], [4.52, 6.76, 23.38], [-0.03, 5.96, 23.17], [0.41, 4.36, 23.17], [-3.35, 3.22, 24.38], [1.72, 10.35, 43.72], [1.15, 9.28, 42.82], [1.72, 7.81, 42.52], [-0.12, 9.46, 41.83], [-1.01, 10.7, 41.31], [3.52, 8.44, 40.77], [1.71, 6.69, 40.08], [0.82, 12.43, 39.55], [1.74, 11.19, 39.07], [3.55, 9.45, 38.31], [2.65, 10.7, 37.83], [-0.07, 8.45, 37.34], [1.74, 10.2, 36.59], [0.84, 8.95, 36.1], [1.74, 7.71, 35.62], [-0.07, 9.45, 34.87], [-0.98, 10.7, 34.38], [3.55, 8.45, 33.89], [1.74, 6.72, 33.15], [0.84, 12.44, 32.66], [1.74, 11.2, 32.17], [3.55, 9.45, 31.42], [2.65, 10.7, 30.93], [0.12, 8.28, 30.42], [1.8, 10.09, 29.68], [0.98, 8.8, 29.16], [1.89, 7.67, 28.41], [-0.1, 9.31, 28.08], [-1.31, 10.34, 27.97], [3.36, 8.0, 26.21], [1.74, 5.97, 26.29], [0.27, 11.72, 25.73], [1.63, 10.86, 25.5], [5.34, 6.87, 43.72], [4.77, 5.8, 42.82], [-1.91, 11.3, 42.52], [3.51, 5.98, 41.83], [2.61, 7.22, 41.31], [-0.1, 11.92, 40.77], [-1.92, 10.18, 40.08], [4.45, 8.94, 39.55], [5.37, 7.71, 39.07], [-0.07, 12.94, 38.31], [6.27, 7.21, 37.83], [3.55, 4.97, 37.34], [5.36, 6.72, 36.59], [4.46, 5.47, 36.1], [-1.88, 11.2, 35.62], [3.55, 5.97, 34.87], [2.65, 7.21, 34.38], [-0.07, 11.94, 33.89], [-1.89, 10.2, 33.15], [4.46, 8.95, 32.66], [5.37, 7.71, 32.17], [-0.07, 12.94, 31.42], [6.27, 7.21, 30.93], [3.44, 5.05, 30.42], [5.3, 6.84, 29.72], [4.49, 5.52, 29.29], [-1.67, 11.28, 29.23], [3.77, 5.9, 27.9], [2.7, 6.92, 27.2], [-0.85, 11.38, 26.83], [-2.66, 9.48, 27.73], [4.39, 9.15, 25.68], [-1.61, 1.69, 24.81], [-1.91, 6.87, 43.72], [-2.48, 5.8, 42.82], [-1.91, 4.33, 42.52], [-3.74, 5.98, 41.83], [-4.64, 7.22, 41.31], [-0.1, 4.95, 40.77], [-1.92, 3.21, 40.08], [-2.8, 8.94, 39.55], [-1.89, 7.71, 39.07], [-0.07, 5.97, 38.31], [-0.98, 7.21, 37.83], [-3.7, 4.97, 37.34], [-1.89, 6.72, 36.59], [-2.79, 5.47, 36.1], [-1.88, 4.23, 35.62], [-3.7, 5.97, 34.87], [-4.6, 7.21, 34.38], [-0.07, 4.97, 33.89], [-1.89, 3.23, 33.15], [-2.79, 8.95, 32.66], [-1.88, 7.71, 32.17], [-0.07, 5.97, 31.42], [-0.98, 7.21, 30.93], [-3.69, 4.93, 30.34], [-2.09, 6.94, 29.77], [-2.91, 5.69, 29.13], [-1.66, 4.85, 28.54], [-3.98, 6.0, 27.93], [-5.13, 6.92, 27.22], [-0.27, 4.34, 26.29], [-2.55, 3.07, 26.99], [-3.8, 9.51, 26.6], [-3.09, 10.32, 25.4], [1.72, 3.38, 43.72], [1.15, 2.31, 42.82], [-5.53, 7.81, 42.52], [-0.12, 2.5, 41.83], [-1.01, 3.74, 41.31], [-3.73, 8.44, 40.77], [-5.54, 6.69, 40.08], [0.82, 5.46, 39.55], [1.74, 4.22, 39.07], [-3.7, 9.45, 38.31], [2.65, 3.73, 37.83], [-0.07, 1.49, 37.34], [1.74, 3.23, 36.59], [0.84, 1.99, 36.1], [-5.51, 7.71, 35.62], [-0.07, 2.48, 34.87], [-0.98, 3.73, 34.38], [-3.7, 8.45, 33.89], [-5.52, 6.72, 33.15], [0.84, 5.47, 32.66], [1.74, 4.23, 32.17], [-3.7, 9.45, 31.42], [2.65, 3.73, 30.93], [0.01, 1.44, 30.53], [1.77, 3.15, 29.7], [0.76, 2.0, 29.22], [-5.8, 7.73, 28.45], [-0.34, 2.6, 28.23], [-1.19, 3.73, 27.5], [-4.32, 8.01, 26.29], [-6.28, 6.16, 26.32], [1.33, 4.43, 25.98], [2.15, 3.43, 26.96]], "largest_force_eV_per_A": 0.051}, "notes_on_the_results": {"warnings": ["The joined cell has rearranged, moving an atom of O in SiO₂ by 2.9 Å, and another search could end elsewhere.", "Alone, the slab of SiO₂ has rearranged, moving an atom of O by 2.7 Å, much as in the joined cell. Its bare levels are that slab's, and the work is measured against it."]}, "run_times": ["structure search with the learned potential PET-MAD and D3 (279 atoms): 1,002 s on 16 vCPUs (Intel Xeon).", "r²SCAN+rVV10 potentials and edges of a bulk crystal in our DFT code, 2 runs (6 to 14 atoms): 5 to 6 s each on 16 vCPUs (AMD EPYC).", "HSE06 band edges of a bulk crystal in our DFT code, 2 runs (6 to 14 atoms): 8 to 16 s each on 16 vCPUs (AMD EPYC).", "r²SCAN+rVV10 relaxation of a slab in our DFT code, 3 runs (132 to 279 atoms): 69 to 717 s each on 16 vCPUs (AMD EPYC).", "r²SCAN+rVV10 single point of a slab in our DFT code, 3 runs (132 to 279 atoms): 26 to 120 s each on 16 vCPUs (AMD EPYC)."]}